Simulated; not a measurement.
{"series": "Adsorption of the compounds SiX4 on fluorinated monoclinic HfO₂(-111), with 18.3 F per nm², beyond DFT", "what_changes": "the ligands", "about": "These values are gathered from the members' own records, and the series may have further members that aren't given here. A pair of members is compared in the methods that have both. The methods disagree on it if two put it in opposite orders, each by more than any stated margin, and it's otherwise too close to tell if one is within that margin. Signs are counted likewise. A percentage is null where the mean size is within the margin. Agreement between methods doesn't show that they're right.", "quantities": [{"quantity": "adsorption energy, in eV", "methods_and_checks": ["Plane-wave PAW DFT, with one adsorbate in a periodic slab's cell. A learned potential proposed the poses, r²SCAN+rVV10 relaxed the best, and the other functionals took its lowest structure, which they relaxed again on metals and left as it was elsewhere, so another form may be lower in them. Each value is for the lowest structure found in which the adsorbate stays whole, counted from the clean slab and the free adsorbate, and is negative for binding. A member that reacted in every start, or in effect in its lowest structure, is missing. Reactions weren't searched for and no barrier was calculated, so a member with no remark on a lower product may be only metastable too. Members can also differ in their cell, as each one's coverage shows, and unlike surfaces in their slab's thickness and in how fully they're ended. The methods beyond DFT are single points on r²SCAN+rVV10's structures. The RPA takes the whole slab and PBEsol's orbitals, and rSE adds renormalised single excitations. A CCSD(T)-corrected value is RPA+rSE's on the slab, or failing that r²SCAN+rVV10's, plus CCSD(T)'s difference from it on a capped cluster."], "members": [{"member": "SiH4", "note": "0.8 per nm²; H partly bonded to the surface's Hf at 2.41 Å; counted from a metastable form of the clean slab; in r²SCAN+rVV10 its class is unchecked against measurements; in RPA+rSE its class is unchecked against measurements", "RPA+rSE": -0.32, "RPA": -0.22, "r²SCAN+rVV10": -0.31, "rev-vdW-DF2": -0.22, "RPBE-D3": -0.15, "HSE06-D3": -0.37, "ωB97M-V": -0.34}, {"member": "SiCl4", "note": "0.8 per nm²; no bond to the surface; counted from a metastable form of the clean slab; in r²SCAN+rVV10 its class is unchecked against measurements; in RPA+rSE its class is unchecked against measurements", "RPA+rSE": -0.42, "RPA": -0.34, "r²SCAN+rVV10": -0.46, "rev-vdW-DF2": -0.35, "RPBE-D3": -0.37, "HSE06-D3": -0.58, "ωB97M-V": -0.5}], "agreement": {"margin": 0.05, "all methods": {"on_each_member's_sign": {"agree": 2, "disagree": 0}, "on_each_pair's_order": {"agree": 1, "disagree": 0}}, "RPA against RPA+rSE": {"on_each_member's_sign": {"agree": 2, "disagree": 0}, "on_each_pair's_order": {"agree": 1, "disagree": 0}, "mean_difference": 0.09, "mean_absolute_difference_as_percent_of_the_mean_size": 24.3, "mean_absolute_difference_in_changes_between_members_as_percent_of_their_mean_size": 20.0}, "r²SCAN+rVV10 against RPA+rSE": {"on_each_member's_sign": {"agree": 2, "disagree": 0}, "on_each_pair's_order": {"agree": 1, "disagree": 0}, "mean_difference": -0.015, "mean_absolute_difference_as_percent_of_the_mean_size": 6.8, "mean_absolute_difference_in_changes_between_members_as_percent_of_their_mean_size": 50.0}, "rev-vdW-DF2 against RPA+rSE": {"on_each_member's_sign": {"agree": 2, "disagree": 0}, "on_each_pair's_order": {"agree": 1, "disagree": 0}, "mean_difference": 0.085, "mean_absolute_difference_as_percent_of_the_mean_size": 23.0, "mean_absolute_difference_in_changes_between_members_as_percent_of_their_mean_size": 30.0}, "RPBE-D3 against RPA+rSE": {"on_each_member's_sign": {"agree": 2, "disagree": 0}, "on_each_pair's_order": {"agree": 1, "disagree": 0}, "mean_difference": 0.11, "mean_absolute_difference_as_percent_of_the_mean_size": 29.7, "mean_absolute_difference_in_changes_between_members_as_percent_of_their_mean_size": 120.0}, "HSE06-D3 against RPA+rSE": {"on_each_member's_sign": {"agree": 2, "disagree": 0}, "on_each_pair's_order": {"agree": 1, "disagree": 0}, "mean_difference": -0.105, "mean_absolute_difference_as_percent_of_the_mean_size": 28.4, "mean_absolute_difference_in_changes_between_members_as_percent_of_their_mean_size": 110.0}, "ωB97M-V against RPA+rSE": {"on_each_member's_sign": {"agree": 2, "disagree": 0}, "on_each_pair's_order": {"agree": 1, "disagree": 0}, "mean_difference": -0.05, "mean_absolute_difference_as_percent_of_the_mean_size": 13.5, "mean_absolute_difference_in_changes_between_members_as_percent_of_their_mean_size": 60.0}}}]}